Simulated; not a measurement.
{"property": "how strain changes a point defect's energies", "host": "zinc-blende ZnTe", "formula": "ZnTe", "defect": "P on a site of Te paired with a vacancy of Zn", "symbol": "P_Te–v_Zn", "method": "Plane-wave PAW DFT, in a supercell of 256 sites with one k-point away from Γ, Gaussian smearing of 0.01 eV and no symmetry, at 0 K and without vibrations, dispersion or spin–orbit coupling. Each charge starts from its own lowest site, structure and spin, which a search of many sites, rebonded shapes and random moves had found in r²SCAN and HSE06, without strain and with an older build. Other low shapes or spins were tried again here, and any that came lower was taken. HSE06 relaxed the atoms to 0.005 eV/Å without strain, and to 0.01 at each strain of the series. DD-r²SCAN and r²SCAN each moved the atoms again, without strain. Each method has its own lattice and elastic constants, and its cutoff's middle is 390 eV in HSE06, 450 eV in DD-r²SCAN and 450 eV in r²SCAN. DD-r²SCAN is a dielectric-dependent global hybrid on r²SCAN, whose 12.7% of exact exchange is the inverse of r²SCAN's optical permittivity. G₀W₀ gives only the slope of the host's gap, on r²SCAN's orbitals and lattice and among 6×6×6 k-points. Each relaxed cell was searched for lower electronic states, with an open shell's net spin held. A strained one starts from the unstrained structure and magnetic order, so another form may come lower under strain. Dipoles come from the stress less the perfect supercell's, averaged over the defect's own symmetry. Charged formation energies have Kumagai and Oba's correction, with r²SCAN's static permittivity and its slope in the strain. Their dipoles take the band edge's own slope, in place of the program's estimated offset.", "known_error": "Against measurements, and as a share of their mean size, HSE06 missed the volumes of 12 dopants in Si, Ge, GaAs and diamond by 20% on average, the pressure shifts of 16 levels in Si, Ge, GaAs and InP by 19%, and the traceless dipoles of 6 defects in Si and diamond by 26%, with every clear sign right. Most of those levels' shifts are largely the band's own. No other host was checked, and so no oxide or nitride.", "definitions": "Strain and stress are positive in tension. The conventional cell's a lies along x and its b in the plane of x and y, and tensors are listed as xx, yy, zz, yz, xz and xy. The elastic dipole is minus the formation energy's slope in the strain, with the atoms' chemical potentials fixed. The relaxation volume is that energy's slope in the pressure, where 1 Å³ is 6.24 meV/GPa. It's the crystal's change of volume at a fixed number of sites. An atom's listed neighbours are only its nearest, and may leave out bonds that are over about a tenth longer. So these volumes and the series leave out the new site that a vacancy's atom may take elsewhere, which its formation volume and enthalpy would include. A charged defect's values depend on where its electrons go, and have the Fermi level tied to the valence band's top unless they name the conduction band. Where a strain splits either edge, dipoles and slopes take its mean, while the series takes the highest valence state and the lowest conduction one. Under biaxial strain the crystal is a film on the named plane with a free face, and under uniaxial stress a bar along the named direction with free sides, both by linear elasticity. Slopes are for the printed orientation under each equivalent plane or direction. The series takes at each sign the one that lowers the energy most, as if the defect could turn. Each charge is oriented and turned by itself, so the difference of two charges' printed slopes needn't be a level's.", "notes": ["At the charge -2: In the search this pair lay above its separated parts at every Fermi level, so it isn't bound, and would last only while they can't move.", "At the charge -3: In the search this pair lay above its separated parts at every Fermi level, so it isn't bound, and would last only while they can't move.", "By the search it can also take the charge +1, at which it wasn't strained."], "host_crystal": {"space_group": "F-43m", "a_b_c_Å": {"HSE06": [6.146, 6.146, 6.146], "DD-r²SCAN": [6.111, 6.111, 6.111], "r²SCAN": [6.114, 6.114, 6.114]}, "volume_per_atom_Å3": {"HSE06": 29.02, "DD-r²SCAN": 28.53, "r²SCAN": 28.57}, "bulk_modulus_GPa": {"HSE06": 48, "DD-r²SCAN": 51, "r²SCAN": 50}, "elastic_constants_in_HSE06_GPa": {"C11": 69, "C12": 37, "C44": 32}, "band_gap_eV": {"HSE06": 2.16, "DD-r²SCAN": 2.5, "r²SCAN": 1.8}, "gap_under_pressure_meV_per_GPa": {"HSE06": 109.3, "DD-r²SCAN": 105.4, "r²SCAN": 101.0, "G₀W₀": 112.7}, "dipole_to_add_per_unit_charge_for_the_conduction_band_in_HSE06_eV": [5.2, 5.2, 5.2, 0.0, 0.0, 0.0]}, "states": [{"charge": -1, "net_spin_μB": 0, "structure_in_HSE06": {"point_group_within_0.04_Å": "m", "in_words": "One P has 3 Zn at 2.32 to 2.41 Å and 1 Te at 2.57 Å, and lies 1.02 Å from a site of Te, which in the perfect crystal has 4 neighbours at a mean 2.66 Å. A site of Zn, which in the perfect crystal has 4 neighbours at a mean 2.66 Å, is empty, with 3 Te at 2.45 to 2.49 Å and 1 P at 3.65 Å from its middle. The host's other largest moves are Te by 0.87 Å, Zn by 0.68 Å and Zn by 0.55 Å.", "nearest_atoms_Å": ["P 1.11 -1.11 0.94", "Zn 1.55 -1.55 -1.29", "Zn -0.83 -2.00 2.06", "Zn 2.00 0.83 2.06", "Te -2.51 2.51 0.49", "Te -2.52 -0.34 -2.39", "Te 0.34 2.52 -2.39", "Te 2.92 -2.92 0.91", "Zn 5.34 -5.34 -1.29"]}, "Bader_charges_and_volumes_in_HSE06": "P -0.65 e and 29.7 Å³; the perfect host's Te -0.64 e and 41.0 Å³; the perfect host's Zn +0.64 e and 17.0 Å³", "elastic_dipole_eV": {"HSE06": [-5.2, -5.2, 0.3, -0.9, 0.9, 1.8], "DD-r²SCAN": [-5.8, -5.8, -0.1, -1.0, 1.0, 2.2], "r²SCAN": [-6.0, -6.0, -0.4, -1.0, 1.0, 2.2]}, "relaxation_volume_Å3": {"HSE06": -11.4, "DD-r²SCAN": -12.4, "r²SCAN": -13.3}, "relaxation_volume_with_the_Fermi_level_at_the_conduction_band_Å3": {"HSE06": -28.9, "DD-r²SCAN": -29.3, "r²SCAN": -29.5}, "slopes_of_the_formation_energy": {"meV_per_%_of_biaxial_strain": {"(0 0 1)": {"HSE06": 107, "DD-r²SCAN": 115, "r²SCAN": 116}, "(0 1 0), (1 0 0)": {"HSE06": -6, "DD-r²SCAN": -4, "r²SCAN": -1}}, "meV_per_%_of_strain_under_uniaxial_stress": {"[1 1 0]": {"HSE06": 34, "DD-r²SCAN": 35, "r²SCAN": 36}, "[1 -1 0]": {"HSE06": 71, "DD-r²SCAN": 79, "r²SCAN": 79}, "[1 0 -1], [0 1 1]": {"HSE06": 6, "DD-r²SCAN": 8, "r²SCAN": 9}, "[0 1 -1], [1 0 1]": {"HSE06": -12, "DD-r²SCAN": -12, "r²SCAN": -10}}}}, {"charge": -2, "net_spin_μB": 1, "structure_in_HSE06": {"point_group_within_0.04_Å": "3m", "in_words": "One P has 3 Zn at 2.34 Å, and lies 0.37 Å from a site of Te, which in the perfect crystal has 4 neighbours at a mean 2.66 Å. A site of Zn, which in the perfect crystal has 4 neighbours at a mean 2.66 Å, is empty, with 3 Te at 2.47 Å and 1 P at 3.03 Å from its middle. The largest moments, in μB, are 0.74 on P.", "nearest_atoms_Å": ["P 0.88 -0.88 0.88", "Zn -0.75 -2.06 2.06", "Zn 2.06 0.75 2.06", "Zn 2.06 -2.06 -0.75", "Te -2.29 -0.57 -2.29", "Te 0.57 2.29 -2.29", "Te -2.29 2.29 0.57"]}, "Bader_charges_and_volumes_in_HSE06": "P -0.66 e and 33.8 Å³", "elastic_dipole_eV": {"HSE06": [-7.4, -7.4, -7.4, 0.0, 0.0, 0.0], "DD-r²SCAN": [-8.1, -8.1, -8.1, 0.2, -0.2, 0.2], "r²SCAN": [-8.3, -8.3, -8.3, 0.2, -0.2, 0.2]}, "relaxation_volume_Å3": {"HSE06": -25.1, "DD-r²SCAN": -25.5, "r²SCAN": -26.9}, "relaxation_volume_with_the_Fermi_level_at_the_conduction_band_Å3": {"HSE06": -60.1, "DD-r²SCAN": -59.3, "r²SCAN": -59.2}, "slopes_of_the_formation_energy": {"meV_per_%_of_biaxial_strain": {"(0 0 1), (0 1 0), (1 0 0)": {"HSE06": 69, "DD-r²SCAN": 74, "r²SCAN": 76}}, "meV_per_%_of_strain_under_uniaxial_stress": {"[1 1 0], [1 -1 0], [1 0 -1], [0 1 1], [0 1 -1], [1 0 1]": {"HSE06": 34, "DD-r²SCAN": 37, "r²SCAN": 38}}}}, {"charge": -3, "net_spin_μB": 0, "structure_in_HSE06": {"point_group_within_0.04_Å": "3m", "in_words": "One P has 3 Zn at 2.29 Å, and lies 0.20 Å from a site of Te, which in the perfect crystal has 4 neighbours at a mean 2.66 Å. A site of Zn, which in the perfect crystal has 4 neighbours at a mean 2.66 Å, is empty, with 1 P at 2.46 Å and 3 Te at 2.47 Å from its middle. The host's other largest moves are Zn by 0.46 Å, Zn by 0.45 Å and Zn by 0.45 Å.", "nearest_atoms_Å": ["P 0.71 -0.71 0.71", "Zn -0.41 -2.12 2.12", "Zn 2.12 0.41 2.12", "Zn 2.12 -2.12 -0.41", "Te -2.13 -0.72 -2.13", "Te 0.72 2.13 -2.13", "Te -2.13 2.13 0.72"]}, "Bader_charges_and_volumes_in_HSE06": "P -0.82 e and 32.4 Å³", "elastic_dipole_eV": {"HSE06": [-8.8, -8.8, -8.8, -0.4, 0.4, -0.4], "DD-r²SCAN": [-9.4, -9.4, -9.4, -0.4, 0.4, -0.4], "r²SCAN": [-9.6, -9.6, -9.6, -0.4, 0.4, -0.4]}, "relaxation_volume_Å3": {"HSE06": -29.8, "DD-r²SCAN": -29.8, "r²SCAN": -30.9}, "relaxation_volume_with_the_Fermi_level_at_the_conduction_band_Å3": {"HSE06": -82.3, "DD-r²SCAN": -80.4, "r²SCAN": -79.5}, "slopes_of_the_formation_energy": {"meV_per_%_of_biaxial_strain": {"(0 0 1), (0 1 0), (1 0 0)": {"HSE06": 82, "DD-r²SCAN": 86, "r²SCAN": 88}}, "meV_per_%_of_strain_under_uniaxial_stress": {"[1 1 0], [1 0 -1], [0 1 1]": {"HSE06": 44, "DD-r²SCAN": 46, "r²SCAN": 47}, "[1 -1 0], [0 1 -1], [1 0 1]": {"HSE06": 37, "DD-r²SCAN": 39, "r²SCAN": 40}}}}], "levels": [{"transition": "(-1/-2)", "above_the_valence_band_eV": {"HSE06": 0.72, "DD-r²SCAN": 0.57, "r²SCAN": 0.23}, "growth_of_its_distance_from_the_valence_band_meV_per_GPa": {"HSE06": -85, "DD-r²SCAN": -82, "r²SCAN": -84}, "growth_of_its_distance_from_the_conduction_band_meV_per_GPa": {"HSE06": 195, "DD-r²SCAN": 188, "r²SCAN": 185}}, {"transition": "(-2/-3)", "above_the_valence_band_eV": {"HSE06": 1.69, "DD-r²SCAN": 1.79, "r²SCAN": 1.36}, "growth_of_its_distance_from_the_valence_band_meV_per_GPa": {"HSE06": -29, "DD-r²SCAN": -26, "r²SCAN": -25}, "growth_of_its_distance_from_the_conduction_band_meV_per_GPa": {"HSE06": 138, "DD-r²SCAN": 132, "r²SCAN": 126}}], "agreement_of_the_methods": "Each of the defect's volumes and slopes has 3 methods. Of the 20 that aren't close to zero, they agree on every sign, and their range is a median 7% of the largest size. They agree on the order of the charges' volumes.", "series_in_HSE06": {"hydrostatic_pressure": {"volume_change_%": [-1.5, 0.0, 1.5], "pressure_GPa": [0.74, 0.0, -0.69], "band_gap_eV": [2.234, 2.156, 2.078], "charge_-1": {"change_in_formation_energy_meV": [-61, 0, 43], "mean_distance_from_P_to_its_3_nearest_Zn_Å": [2.373, 2.383, 2.394], "mean_distance_from_an_empty_site_of_Zn_to_its_neighbours_Å": [2.729, 2.769, 2.809]}, "charge_-2": {"change_in_formation_energy_meV": [-122, 0, 104], "mean_distance_from_P_to_its_3_nearest_Zn_Å": [2.329, 2.337, 2.346], "mean_distance_from_an_empty_site_of_Zn_to_its_neighbours_Å": [2.569, 2.613, 2.658]}, "charge_-3": {"change_in_formation_energy_meV": [-146, 0, 124], "mean_distance_from_P_to_its_3_nearest_Zn_Å": [2.281, 2.286, 2.292], "mean_distance_from_an_empty_site_of_Zn_to_its_neighbours_Å": [2.427, 2.469, 2.513]}, "(-1/-2)_above_the_valence_band_eV": [0.655, 0.716, 0.776], "(-2/-3)_above_the_valence_band_eV": [1.667, 1.691, 1.712]}, "biaxial_strain_on_(0 0 1)_unless_another_is_named": {"strain_%": [-2.0, -1.0, 0.0, 1.0, 2.0], "stress_GPa": [-1.41, -0.68, 0.0, 0.64, 1.24], "volume_change_per_unit_strain": 0.93, "band_gap_eV": [2.187, 2.174, 2.156, 2.055, 1.957], "rise_of_the_valence_top_beyond_its_mean_slope_meV": [60, 29, 0, 51, 98], "what_spin–orbit_coupling_would_add_to_that_rise_meV": [3, 2, 0, -24, -44], "charge_-1": {"plane": ["(0 0 1)", "(0 0 1)", null, "(0 1 0)", "(0 1 0)"], "change_in_formation_energy_meV": [-313, -145, 0, -64, -136], "mean_distance_from_P_to_its_3_nearest_Zn_Å": [2.372, 2.378, 2.383, 2.39, 2.398], "mean_distance_from_an_empty_site_of_Zn_to_its_neighbours_Å": [2.721, 2.744, 2.769, 2.793, 2.819]}, "charge_-2": {"change_in_formation_energy_meV": [-290, -134, 0, -40, -85], "mean_distance_from_P_to_its_3_nearest_Zn_Å": [2.328, 2.332, 2.337, 2.343, 2.348], "mean_distance_from_an_empty_site_of_Zn_to_its_neighbours_Å": [2.56, 2.586, 2.613, 2.641, 2.67]}, "charge_-3": {"change_in_formation_energy_meV": [-376, -176, 0, -77, -158], "mean_distance_from_P_to_its_3_nearest_Zn_Å": [2.28, 2.283, 2.286, 2.289, 2.292], "mean_distance_from_an_empty_site_of_Zn_to_its_neighbours_Å": [2.42, 2.443, 2.469, 2.5, 2.526]}, "(-1/-2)_above_the_valence_band_eV": [0.739, 0.727, 0.716, 0.74, 0.767], "(-2/-3)_above_the_valence_band_eV": [1.605, 1.649, 1.691, 1.654, 1.619]}, "uniaxial_stress_along_[1 1 0]_unless_another_is_named": {"strain_%": [-1.0, 0.0, 1.0], "stress_GPa": [-0.66, 0.0, 0.64], "volume_change_per_unit_strain": 0.46, "band_gap_eV": [2.129, 2.156, 2.106], "rise_of_the_valence_top_beyond_its_mean_slope_meV": [48, 0, 25], "what_spin–orbit_coupling_would_add_to_that_rise_meV": [-22, 0, -2], "charge_-1": {"direction": ["[1 -1 0]", null, "[0 1 -1]"], "change_in_formation_energy_meV": [-126, 0, -41], "mean_distance_from_P_to_its_3_nearest_Zn_Å": [2.383, 2.383, 2.386], "mean_distance_from_an_empty_site_of_Zn_to_its_neighbours_Å": [2.754, 2.769, 2.786]}, "charge_-2": {"change_in_formation_energy_meV": [-132, 0, -18], "mean_distance_from_P_to_its_3_nearest_Zn_Å": [2.333, 2.337, 2.341], "mean_distance_from_an_empty_site_of_Zn_to_its_neighbours_Å": [2.604, 2.613, 2.624]}, "charge_-3": {"direction": ["[1 1 0]", null, "[1 -1 0]"], "change_in_formation_energy_meV": [-192, 0, -41], "mean_distance_from_P_to_its_3_nearest_Zn_Å": [2.284, 2.286, 2.287], "mean_distance_from_an_empty_site_of_Zn_to_its_neighbours_Å": [2.458, 2.469, 2.485]}, "(-1/-2)_above_the_valence_band_eV": [0.709, 0.716, 0.739], "(-2/-3)_above_the_valence_band_eV": [1.631, 1.691, 1.668]}}, "run_times": ["r²SCAN relaxation and search for lower states of the perfect supercell, in the DFT code (256 atoms): 494 s on 32 vCPUs (AMD EPYC).", "r²SCAN relaxation, in the DFT code, 7 runs (255 atoms): 258 to 821 s each on 32 vCPUs (AMD EPYC 9755, Intel Xeon 6975P-C).", "HSE06 relaxation and search for lower states of the perfect supercell, in the DFT code (256 atoms): 110 s on one H100.", "HSE06 relaxation and search for lower states, in the DFT code, 3 runs (255 atoms): 126 to 136 s each on one H100.", "HSE06 relaxations and searches for lower states under strain of the perfect supercell, in the DFT code, 6 runs (256 atoms): 214 to 430 s each on one H100.", "HSE06 relaxations and searches for lower states under strain, in the DFT code, 3 runs (255 atoms): 884 to 928 s each on one H100.", "DD-r²SCAN relaxation and search for lower states of the perfect supercell, in the DFT code (256 atoms): 155 s on one H100.", "DD-r²SCAN relaxation and search for lower states, in the DFT code, 3 runs (255 atoms): 152 to 165 s each on one H100.", "r²SCAN relaxation and search for lower states, in the DFT code, 3 runs (255 atoms): 800 to 1,265 s each on 32 vCPUs (AMD EPYC 9755)."]}